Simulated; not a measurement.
{"material": "I4/mmm NbGa₃(001) on Cmc2₁ Sr₂Nb₂O₇(010)", "family": "metals on semiconductors and insulators", "design": {"substrate": "Sr2Nb2O7", "film": "NbGa3", "fit": 1}, "method": "One abrupt interface between two stoichiometric slabs in vacuum, at 0 K, with the film strained to the substrate. Indices are on the axes of each space group's standard setting. Each crystal was relaxed beforehand in r²SCAN+rVV10 in VASP. The learned potential PET-MAD ranked its faces and endings, and with D3 chose the arrangement, and but for magnetic metals and some other magnets set the film's thinning and inner displacements and each slab's far face, which DFT holds as they are. r²SCAN+rVV10 in our DFT code (PAW, 480 eV, dipole correction) relaxed up to 6 Å on each side of the interface, and the same atoms of each slab alone, for up to three pairs of endings. The values are those of the pair with the highest work of separation less the cost of its two cuts, which is the potential's less what the bare slabs gain in DFT. Band edges are those of the unstrained bulk crystals in HSE06, plus any spin–orbit shift from r²SCAN in VASP, lined up by the atoms' potentials in each slab's middle, and followed to the interface along any field there.", "check_against_measurements": {"summary": "The barriers were compared with published measurements on 249 pairs, whatever face was measured and with a pair's two barriers related by its measured gap, and were 0.45 eV off for electrons and 0.53 for holes (root mean square), with the largest misses on wide gaps. Their differences between two substrates under one metal beat predicting none, though for electrons only narrowly without the gaps of over 5 eV, but those between two metals on one substrate didn't: they were 0.44 eV off against 0.38, though 70% of those measured at 0.2 eV or more had the right sign. The works were compared with those of 62 pairs, mostly from liquid drops on ceramics or glass and then raised by 28% (the median by which the solid metals' calculated surface energies exceed their liquids' measured surface tensions), and were 0.76 J/m² too high on average, most of all on nitrides, SiC and diamond, and their differences were worse than predicting none (1.04 against 0.54 J/m²). The dipole is unchecked. Where two metals' barriers were calculated to differ by 0.65 eV or more, the measured difference was typically a third of that, so a ranking of metals is the calculation's, and may not hold in real contacts. The 25 electron barriers that were calculated at 0.6 eV or less, with 1.5 eV or more for holes, were 0.5 eV too low on average. About a fifth of the library was added after this comparison: most of its magnets, ordered alloys and semimetals, every crystal of over 24 atoms, and those with Pr, Nd or a noble gas. Eleven electron barriers with those metals, seven of them Cr's, were then 0.77 eV off, or 0.43 without Cr on BN, which was 2.2 eV too low. Three more were stopped unfinished.", "properties": {"electron barrier": {"bar": "missed, with an error in a change of substrate of 0.63 eV, against a bar of 0.40 and 1.31 for predicting no change", "least_change_taken_as_resolved": "0.65 eV"}, "hole barrier": {"bar": "missed, with an error in a change of substrate of 0.80 eV, against a bar of 0.40 and 1.71 for predicting no change", "least_change_taken_as_resolved": "0.8 eV"}}, "failed": {"a barrier's change between two metals on one substrate": "an error of 0.44 eV, against a bar of 0.40 and 0.38 for predicting no change", "work of separation": "an error in a change of 1.04 J/m², against a bar of 0.45 and 0.54 for predicting no change"}}, "known_limit": "Against measurements of liquid metals on crystals with a gap, this method's works of separation did worse than predicting no change. They are those of ideal, clean faces, and can be many times the measured ones, above all on diamond, SiC and nitrides. Our DFT code often warns that a k-mesh, which is shifted off Γ, lacks the crystal's symmetry. For 107 bulk crystals with that warning, the HSE06 gaps were within 0.1 eV of VASP's. Its effect on the slabs is untested.", "warnings": ["Nothing tests how far the two crystals would react in time, or whether this interface could be grown. Other faces, endings or oxygen contents can give very different values."], "caution": "Some of these results are doubtful; see the notes after them.", "substrate": {"formula": "Sr2Nb2O7", "space_group": "Cmc2_1", "lattice_lengths_A": [3.961, 26.652, 5.713], "face": "(010)", "cells_in_the_ending": 1, "outer_planes_before_relaxing": "SrO, O at 0.4 Å, Nb at 1.4 Å, O at 1.7 Å", "on_the_relaxed_bare_face": "each element's outermost atom lies at a depth of 0.0 Å for O, 0.7 Å for Sr and 1.3 Å for Nb", "hse06_gap_eV": 4.05, "r2scan_rvv10_gap_without_spin_orbit_coupling_eV": 3.18, "spin_orbit_coupling_included": true, "bare_ionisation_energy_eV": 7.7, "bare_electron_affinity_eV": 3.65}, "film": {"formula": "NbGa3", "space_group": "I4/mmm", "lattice_lengths_A": [3.779, 3.779, 8.69], "face": "(001)", "cells_in_the_ending": 1, "outer_planes_before_relaxing": "NbGa, Ga₂ at 2.2 Å", "on_the_relaxed_bare_face": "each element's outermost atom lies at a depth of 0.0 Å for Ga and 0.4 Å for Nb", "note": "The lattice lengths are the unstrained crystal's, and the bare levels the strained film's.", "bare_work_function_eV": 4.38}, "fit": "3 cells of NbGa₃(001) on 2 of Sr₂Nb₂O₇(010), with [100] along [100], in 45.3 Å² and 124 atoms; the film is strained by +4.8% and +0.8% in the plane and −1.2% along its normal", "values": {"electron_barrier_eV": 0.03, "hole_barrier_eV": 4.03, "work_of_separation_J_per_m2": 0.93, "shortest_distance_across_A": 2.13, "interface_dipole_eV": 0.71}, "standard_errors": {"electron_barrier_eV": 0.2, "hole_barrier_eV": 0.2, "interface_dipole_eV": 0.2}, "definitions": {"electron_barrier_eV": "The substrate's conduction edge less the Fermi level.", "hole_barrier_eV": "The Fermi level less the substrate's valence edge.", "work_of_separation_J_per_m2": "The energy to part the interface into two relaxed slabs, with the film still strained.", "shortest_distance_across_A": "The shortest distance between an atom of the substrate and one of the film.", "interface_dipole_eV": "How far joining raises the film's levels against the substrate's, from where a common vacuum level puts them.", "standard_errors": "Rough allowances for tied endings, a field in a slab, charge in r²SCAN's bands or a semimetal's gap on the k-mesh. They aren't statistical, and leave out the method's own error."}, "search": ["the learned potential PET-MAD, with D3's dispersion, relaxed 32 placings of 2 pairs of endings, and has a work of separation of 1.41 J/m² for this one", "Sr₂Nb₂O₇ ends, before relaxing and in one cell of its face, in SrO, O at 0.4 Å, Nb at 1.4 Å, O at 1.7 Å", "NbGa₃ ends, before relaxing and in one cell of its face, in NbGa, Ga₂ at 2.2 Å"], "other_endings": ["in the same DFT with NbGa₃ ending in Ga₂, NbGa at 2.2 Å, which ranks 0.42 J/m² behind: electron barrier 0.14 eV, hole barrier 3.91 eV, dipole +0.95 eV and work of separation 0.52 J/m², with a bare work function of 4.73 eV for NbGa₃ and Ga–O nearest across (its joined cell's furthest atom, of Sr, moved 0.46 Å; less sure, for charge in r²SCAN's own bands)"], "bonding": "shortest distance across 2.13 Å (Nb–O, the film's atom first); contacts within 1.17 times their covalent radii and 0.7 Å of both atoms' shortest: Nb–O 8.8 per nm² at 2.13–2.34 Å, Ga–Sr 4.4 per nm² at 3.03–3.70 Å", "structure": {"cell_A": [[3.961, 0.0, 0.0], [0.0, 11.426, 0.0], [0.0, 0.0, 51.2]], "symbols": "O Sr O Nb O O O Nb Sr O O O O Sr Nb O O O Nb O Sr O O Sr O Nb O O O Nb Sr O O O O Sr Nb O O O Nb O Sr O O Sr O Nb O O O Nb Sr O O O O Sr Nb O O O Nb O Sr O O Sr O Nb O O O Nb Sr O O O O Sr Nb O O O Nb O Sr O Ga Ga Nb Ga Ga Ga Nb Ga Ga Ga Nb Ga Ga Ga Nb Ga Ga Ga Nb Ga Ga Ga Nb Ga Ga Ga Nb Ga Ga Ga Nb Ga Ga Ga Nb Ga", "substrate_atoms": 88, "positions_from_the_learned_potential_A": [[0.0, 1.04, 6.88], [1.98, 2.41, 7.57], [0.0, 3.89, 7.26], [0.0, 5.46, 8.15], [1.98, 11.38, 8.53], [0.0, 1.75, 9.56], [0.0, 4.61, 10.11], [0.01, 2.88, 11.02], [1.99, 0.02, 11.17], [1.98, 2.99, 11.25], [0.0, 1.42, 12.36], [0.0, 4.28, 12.77], [1.98, 0.14, 13.87], [1.98, 2.87, 13.94], [0.0, 0.01, 14.12], [0.0, 1.74, 15.04], [0.0, 4.56, 15.54], [1.98, 2.88, 16.59], [0.0, 2.69, 16.89], [0.0, 1.18, 17.91], [1.98, 5.35, 18.06], [3.96, 3.9, 18.31], [1.98, 1.04, 20.15], [0.0, 2.5, 20.39], [1.98, 4.04, 20.55], [1.98, 5.55, 21.56], [0.0, 0.03, 21.86], [1.98, 1.7, 22.92], [1.98, 4.6, 23.42], [1.98, 2.86, 24.34], [3.96, 0.02, 24.51], [0.0, 3.0, 24.59], [1.98, 1.42, 25.68], [1.98, 4.28, 26.1], [3.96, 0.17, 27.26], [0.0, 2.99, 27.27], [1.98, 0.11, 27.29], [1.98, 1.75, 28.43], [1.98, 4.59, 28.87], [0.0, 2.9, 29.93], [1.98, 2.85, 30.18], [1.98, 1.3, 31.24], [0.0, 5.67, 30.65], [1.98, 4.21, 31.51], [0.0, 6.76, 6.88], [1.98, 8.12, 7.57], [0.0, 9.6, 7.26], [0.0, 11.17, 8.15], [1.98, 5.67, 8.53], [0.0, 7.46, 9.56], [0.0, 10.32, 10.11], [0.01, 8.59, 11.02], [1.99, 5.73, 11.17], [1.98, 8.71, 11.25], [0.0, 7.14, 12.36], [0.0, 9.99, 12.77], [1.98, 5.86, 13.87], [1.98, 8.59, 13.94], [0.0, 5.72, 14.12], [0.0, 7.45, 15.04], [0.0, 10.27, 15.54], [1.98, 8.6, 16.59], [0.0, 8.4, 16.89], [0.0, 6.89, 17.91], [1.98, 11.07, 18.06], [3.96, 9.61, 18.31], [1.98, 6.76, 20.15], [0.0, 8.21, 20.39], [1.98, 9.75, 20.55], [1.98, 11.26, 21.56], [0.0, 5.74, 21.86], [1.98, 7.41, 22.92], [1.98, 10.31, 23.42], [1.98, 8.58, 24.34], [3.96, 5.73, 24.51], [0.0, 8.71, 24.59], [1.98, 7.14, 25.68], [1.98, 9.99, 26.1], [3.96, 5.88, 27.26], [3.96, 8.64, 27.29], [1.98, 5.81, 27.38], [1.98, 7.46, 28.52], [1.98, 10.32, 28.81], [3.96, 8.78, 29.94], [1.98, 8.74, 30.21], [1.98, 7.22, 31.37], [0.0, 0.03, 30.25], [1.98, 10.14, 31.48], [3.94, 3.85, 44.32], [1.96, 5.76, 44.19], [1.97, 3.84, 42.0], [3.95, 5.75, 42.1], [1.97, 5.75, 39.91], [3.95, 3.85, 39.91], [3.95, 5.76, 37.8], [1.97, 3.83, 37.82], [3.96, 3.8, 35.68], [1.98, 5.75, 35.73], [1.98, 7.5, 33.53], [3.96, 5.73, 33.78], [3.94, 0.04, 44.32], [1.96, 1.95, 44.19], [1.97, 0.04, 42.0], [3.95, 1.94, 42.1], [1.97, 1.94, 39.91], [3.95, 0.04, 39.91], [3.95, 1.91, 37.74], [1.97, 0.03, 37.71], [3.96, 0.05, 35.47], [1.97, 1.95, 35.59], [1.98, 3.93, 33.6], [0.0, 1.99, 33.42], [3.94, 7.66, 44.32], [1.96, 9.56, 44.19], [1.97, 7.65, 42.0], [3.95, 9.56, 42.1], [1.97, 9.56, 39.91], [3.95, 7.66, 39.91], [3.95, 9.58, 37.7], [1.97, 7.68, 37.81], [3.96, 7.68, 35.64], [1.98, 9.54, 35.52], [1.98, 0.07, 33.22], [0.0, 9.51, 33.42]], "relaxed_positions_A": [[0.0, 1.04, 6.88], [1.98, 2.41, 7.57], [0.0, 3.89, 7.26], [0.0, 5.46, 8.15], [1.98, 11.38, 8.53], [0.0, 1.75, 9.56], [0.0, 4.61, 10.11], [0.01, 2.88, 11.02], [1.99, 0.02, 11.17], [1.98, 2.99, 11.25], [0.0, 1.42, 12.36], [0.0, 4.28, 12.77], [1.98, 0.14, 13.87], [1.98, 2.87, 13.94], [0.0, 0.01, 14.12], [0.0, 1.74, 15.04], [0.0, 4.56, 15.54], [1.98, 2.88, 16.59], [0.0, 2.69, 16.89], [0.0, 1.18, 17.91], [1.98, 5.35, 18.06], [3.96, 3.9, 18.31], [1.98, 1.04, 20.15], [0.0, 2.5, 20.39], [1.98, 4.04, 20.55], [1.98, 5.55, 21.56], [0.0, 0.03, 21.86], [1.98, 1.7, 22.92], [1.98, 4.6, 23.42], [1.98, 2.86, 24.34], [3.96, 0.02, 24.51], [0.0, 3.0, 24.59], [1.98, 1.42, 25.68], [1.98, 4.28, 26.1], [3.96, 0.14, 27.27], [-0.0, 2.97, 27.27], [1.98, 0.11, 27.3], [1.98, 1.75, 28.4], [1.98, 4.61, 28.89], [-0.0, 2.87, 29.9], [1.98, 2.85, 30.19], [1.98, 1.27, 31.22], [-0.0, 5.67, 30.65], [1.98, 4.13, 31.55], [0.0, 6.76, 6.88], [1.98, 8.12, 7.57], [0.0, 9.6, 7.26], [0.0, 11.17, 8.15], [1.98, 5.67, 8.53], [0.0, 7.46, 9.56], [0.0, 10.32, 10.11], [0.01, 8.59, 11.02], [1.99, 5.73, 11.17], [1.98, 8.71, 11.25], [0.0, 7.14, 12.36], [0.0, 9.99, 12.77], [1.98, 5.86, 13.87], [1.98, 8.59, 13.94], [0.0, 5.72, 14.12], [0.0, 7.45, 15.04], [0.0, 10.27, 15.54], [1.98, 8.6, 16.59], [0.0, 8.4, 16.89], [0.0, 6.89, 17.91], [1.98, 11.07, 18.06], [3.96, 9.61, 18.31], [1.98, 6.76, 20.15], [0.0, 8.21, 20.39], [1.98, 9.75, 20.55], [1.98, 11.26, 21.56], [0.0, 5.74, 21.86], [1.98, 7.41, 22.92], [1.98, 10.31, 23.42], [1.98, 8.58, 24.34], [3.96, 5.73, 24.51], [0.0, 8.71, 24.59], [1.98, 7.14, 25.68], [1.98, 9.99, 26.1], [3.96, 5.85, 27.27], [3.96, 8.66, 27.29], [1.98, 5.81, 27.37], [1.98, 7.46, 28.47], [1.98, 10.31, 28.83], [3.96, 8.7, 29.93], [1.98, 8.72, 30.21], [1.98, 7.24, 31.4], [-0.0, 0.01, 30.28], [1.98, 10.11, 31.49], [3.95, 3.84, 44.41], [1.97, 5.75, 44.28], [1.98, 3.84, 42.09], [3.96, 5.74, 42.19], [1.98, 5.74, 40.0], [3.96, 3.84, 40.0], [3.96, 5.75, 37.88], [1.98, 3.82, 37.85], [3.96, 3.82, 35.71], [1.98, 5.74, 35.78], [1.98, 7.52, 33.55], [3.96, 5.73, 33.68], [3.95, 0.04, 44.41], [1.97, 1.94, 44.28], [1.98, 0.03, 42.09], [3.96, 1.93, 42.19], [1.98, 1.93, 40.0], [3.96, 0.03, 40.0], [3.96, 1.9, 37.82], [1.98, 0.03, 37.78], [3.96, 0.06, 35.52], [1.98, 1.96, 35.64], [1.98, 3.92, 33.66], [-0.0, 1.98, 33.41], [3.95, 7.65, 44.41], [1.97, 9.56, 44.28], [1.98, 7.65, 42.09], [3.96, 9.55, 42.19], [1.98, 9.55, 40.0], [3.96, 7.65, 40.0], [3.96, 9.58, 37.78], [1.98, 7.67, 37.85], [3.96, 7.63, 35.67], [1.98, 9.53, 35.6], [1.98, 0.08, 33.23], [-0.0, 9.53, 33.49]], "largest_force_eV_per_A": 0.049}, "notes_on_the_results": {"warnings": ["The Fermi level has reached r²SCAN's own conduction band, whose carriers hold it back, so the barriers are less sure. The edges are read just behind the relaxed atoms."]}, "run_times": ["structure search with the learned potential PET-MAD and D3 (124 atoms): 214 s on 16 vCPUs (AMD EPYC).", "r²SCAN+rVV10 potentials and edges of a bulk crystal in our DFT code (22 atoms): 8 s on 16 vCPUs (AMD EPYC).", "HSE06 band edges of a bulk crystal in our DFT code (22 atoms): 18 s on 60 vCPUs (AMD EPYC).", "r²SCAN+rVV10 relaxation of a slab in our DFT code, 5 runs (36 to 124 atoms): 51 to 888 s each on 16 vCPUs (AMD EPYC, Intel Xeon).", "r²SCAN+rVV10 single point of a slab in our DFT code, 2 runs (124 atoms): 324 to 326 s each on 60 vCPUs (Intel Xeon).", "r²SCAN+rVV10 single point of a slab in our DFT code, 3 runs (36 to 88 atoms): 84 to 118 s each on 16 vCPUs (AMD EPYC, Intel Xeon)."]}